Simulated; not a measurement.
{"material": "Fm-3m K₂Se(110) on F-43m BP(110)", "family": "junctions of semiconductors and insulators", "design": {"substrate": "BP", "film": "K2Se", "fit": 1}, "method": "One abrupt interface between two stoichiometric slabs in vacuum, at 0 K, with the film strained to the substrate. Indices are on the axes of each space group's standard setting. Each crystal was relaxed beforehand in r²SCAN+rVV10 in VASP. The learned potential PET-MAD ranked its faces and endings, and with D3 chose the arrangement, and but for magnetic metals and some other magnets set the film's thinning and inner displacements and each slab's far face, which DFT holds as they are. r²SCAN+rVV10 in our DFT code (PAW, 480 eV, dipole correction) relaxed up to 6 Å on each side of the interface, and the same atoms of each slab alone, for up to three pairs of endings. The values are those of the pair with the highest work of separation less the cost of its two cuts, which is the potential's less what the bare slabs gain in DFT. Band edges are those of the unstrained bulk crystals in HSE06, plus any spin–orbit shift from r²SCAN in VASP, lined up by the atoms' potentials in each slab's middle, and followed to the interface along any field there.", "check_against_measurements": {"summary": "The valence offsets were compared with published measurements on 103 pairs, whatever face was measured, and the conduction offsets on 40, many of them derived from measured gaps. They were 0.91 and 0.93 eV off (root mean square). Half of the valence offsets were within 0.38 eV, but 19 missed by over 1 eV, and the worst by 3.9 eV. Sorted afterwards, those with a face that is said to be made neutral by a partly filled plane, or with a warning of a field, did no better than predicting no change, and those with a gap of over 6 eV were about 1.2 eV off. The work and the dipole are unchecked. About a fifth of the library was added after this comparison: most of its magnets, ordered alloys and semimetals, every crystal of over 24 atoms, and those with Pr, Nd or a noble gas.", "properties": {"valence offset": {"bar": "missed, with a mean error in a change of 0.92 eV, against a bar of 0.35 and 1.76 for predicting no change", "least_change_taken_as_resolved": "0.95 eV"}, "conduction offset": {"bar": "missed, with a mean error in a change of 0.70 eV, against a bar of 0.35 and 1.42 for predicting no change", "least_change_taken_as_resolved": "0.95 eV"}}}, "known_limit": "Our DFT code often warns that a k-mesh, which is shifted off Γ, lacks the crystal's symmetry. For 107 bulk crystals with that warning, the HSE06 gaps were within 0.1 eV of VASP's. Its effect on the slabs is untested.", "warnings": ["Nothing tests how far the two crystals would react in time, or whether this interface could be grown. Other faces, endings or oxygen contents can give very different values."], "substrate": {"formula": "BP", "space_group": "F-43m", "lattice_lengths_A": [4.527, 4.527, 4.527], "face": "(110)", "cells_in_the_ending": 1, "outer_planes_before_relaxing": "BP, BP at 1.6 Å", "on_the_relaxed_bare_face": "each element's outermost atom lies at a depth of 0.0 Å for P and 0.5 Å for B", "hse06_gap_eV": 1.95, "r2scan_rvv10_gap_without_spin_orbit_coupling_eV": 1.38, "spin_orbit_coupling_included": false, "bare_ionisation_energy_eV": 6.09, "bare_electron_affinity_eV": 4.14}, "film": {"formula": "K2Se", "space_group": "Fm-3m", "lattice_lengths_A": [7.636, 7.636, 7.636], "face": "(110)", "cells_in_the_ending": 1, "outer_planes_before_relaxing": "K₂Se, K₂Se at 2.7 Å", "on_the_relaxed_bare_face": "each element's outermost atom lies at a depth of 0.0 Å for K and 0.1 Å for Se", "note": "The lattice lengths are the unstrained crystal's, and the bare levels the strained film's.", "hse06_gap_eV": 2.96, "r2scan_rvv10_gap_without_spin_orbit_coupling_eV": 2.48, "spin_orbit_coupling_included": true, "bare_ionisation_energy_eV": 4.59, "bare_electron_affinity_eV": 1.63}, "fit": "1 cell of K₂Se(110) on 3 of BP(110), with [1-10] along [1-1-2], in 43.5 Å² and 105 atoms; the film is strained by +2.7% and +2.7% in the plane and −2.1% along its normal", "values": {"valence_offset_eV": -1.28, "conduction_offset_eV": -0.27, "work_of_separation_J_per_m2": 0.71, "shortest_distance_across_A": 2.18, "interface_dipole_eV": -2.78, "alignment": "staggered (type II), with the lower conduction edge in K₂Se and the higher valence edge in BP"}, "standard_errors": {}, "definitions": {"valence_offset_eV": "The film's valence edge less the substrate's.", "conduction_offset_eV": "The film's conduction edge less the substrate's.", "work_of_separation_J_per_m2": "The energy to part the interface into two relaxed slabs, with the film still strained.", "shortest_distance_across_A": "The shortest distance between an atom of the substrate and one of the film.", "interface_dipole_eV": "How far joining raises the film's levels against the substrate's, from where a common vacuum level puts them."}, "search": ["the learned potential PET-MAD, with D3's dispersion, relaxed 32 placings, and has a work of separation of 0.71 J/m² for this one", "BP ends, before relaxing and in one cell of its face, in BP, BP at 1.6 Å", "K₂Se ends, before relaxing and in one cell of its face, in K₂Se, K₂Se at 2.7 Å"], "other_endings": [], "bonding": "shortest distance across 2.18 Å (Se–B, the film's atom first); contacts within 1.17 times their covalent radii and 0.7 Å of both atoms' shortest: Se–B 2.3 per nm² at 2.18 Å, K–P 9.2 per nm² at 3.07–3.21 Å, K–B 4.6 per nm² at 3.07–3.11 Å", "structure": {"cell_A": [[3.201, 4.527, 0.0], [-6.402, 4.527, 0.0], [0.0, 0.0, 53.76]], "symbols": "B P B P B P B P B P B P B P B P B P B P B P B P B P B P B P B P B P B P B P B P B P B P B P B P B P B P B P B P B P B P B P B P B P B P B P B P B P B P B P B P B P B P K K Se K K Se K K Se K K Se K K Se K K Se K K Se", "substrate_atoms": 84, "positions_from_the_learned_potential_A": [[-1.6, 6.56, 7.91], [-3.2, 5.61, 7.44], [-3.2, 4.53, 9.16], [-4.8, 3.43, 9.18], [-1.6, 6.79, 10.8], [-3.2, 5.66, 10.78], [-3.2, 4.53, 12.39], [-1.6, 7.92, 12.39], [-1.6, 6.79, 13.99], [-3.2, 5.66, 13.99], [-3.2, 4.53, 15.59], [-4.8, 3.4, 15.59], [-1.6, 6.79, 17.19], [-3.2, 5.66, 17.19], [-3.2, 4.53, 18.79], [-4.8, 3.4, 18.79], [-1.6, 6.79, 20.39], [-3.2, 5.66, 20.39], [-3.2, 4.53, 21.99], [-4.8, 3.4, 21.99], [-1.6, 6.79, 23.59], [-3.2, 5.66, 23.58], [-3.2, 4.52, 25.17], [-4.81, 3.4, 25.19], [-1.6, 6.8, 26.78], [-3.21, 5.71, 26.76], [-3.22, 4.3, 28.02], [-1.59, 7.88, 28.45], [-4.8, 6.56, 7.91], [0.0, 1.09, 7.44], [0.0, 0.0, 9.16], [1.6, 3.43, 9.18], [-4.8, 6.79, 10.8], [0.0, 1.13, 10.78], [0.0, 0.0, 12.39], [1.6, 3.4, 12.39], [1.6, 2.26, 13.99], [-0.0, 1.13, 13.99], [0.0, 0.0, 15.59], [1.6, 3.4, 15.59], [1.6, 2.26, 17.19], [-0.0, 1.13, 17.19], [0.0, 0.0, 18.79], [1.6, 3.4, 18.79], [1.6, 2.26, 20.39], [-0.0, 1.13, 20.39], [0.0, 0.0, 21.99], [1.6, 3.4, 21.99], [1.6, 2.26, 23.59], [-0.0, 1.13, 23.61], [3.19, 4.53, 25.23], [1.6, 3.39, 25.18], [1.58, 2.26, 26.77], [0.0, 1.13, 26.88], [-3.2, 9.02, 28.49], [1.6, 3.38, 28.38], [-1.6, 2.03, 7.91], [0.0, 5.61, 7.44], [0.0, 4.53, 9.16], [-1.6, 3.43, 9.18], [-1.6, 2.26, 10.8], [0.0, 5.66, 10.78], [-0.0, 4.53, 12.39], [-1.6, 3.4, 12.39], [-1.6, 2.26, 13.99], [-0.0, 5.66, 13.99], [-0.0, 4.53, 15.59], [-1.6, 3.4, 15.59], [-1.6, 2.26, 17.19], [-0.0, 5.66, 17.19], [-0.0, 4.53, 18.79], [-1.6, 3.4, 18.79], [-1.6, 2.26, 20.39], [-0.0, 5.66, 20.39], [-0.0, 4.53, 21.99], [-1.6, 3.4, 21.99], [-1.6, 2.26, 23.59], [-0.0, 5.67, 23.58], [0.0, 4.53, 25.17], [-1.59, 3.39, 25.19], [-1.58, 2.26, 26.8], [-0.0, 5.7, 26.77], [-0.01, 4.3, 28.02], [-1.62, 3.4, 28.48], [-3.57, 6.38, 46.31], [-0.06, 3.88, 46.32], [-0.21, 0.6, 46.18], [-1.85, 1.76, 43.68], [-4.97, 3.97, 43.68], [-1.81, 5.13, 43.8], [-3.43, 6.28, 41.09], [-0.19, 3.98, 41.1], [-0.21, 0.6, 41.1], [-1.83, 1.75, 38.45], [-4.99, 3.98, 38.45], [-1.81, 5.13, 38.45], [-3.43, 6.28, 35.8], [-0.19, 3.98, 35.81], [-0.21, 0.6, 35.81], [-1.87, 1.81, 33.16], [-4.94, 3.92, 33.15], [-1.78, 5.11, 33.26], [-3.21, 6.03, 30.5], [0.18, 3.78, 31.07], [-0.04, 0.64, 30.54]], "relaxed_positions_A": [[-1.6, 6.56, 7.91], [-3.2, 5.61, 7.44], [-3.2, 4.53, 9.16], [-4.8, 3.43, 9.18], [-1.6, 6.79, 10.8], [-3.2, 5.66, 10.78], [-3.2, 4.53, 12.39], [-1.6, 7.92, 12.39], [-1.6, 6.79, 13.99], [-3.2, 5.66, 13.99], [-3.2, 4.53, 15.59], [-4.8, 3.4, 15.59], [-1.6, 6.79, 17.19], [-3.2, 5.66, 17.19], [-3.2, 4.53, 18.79], [-4.8, 3.4, 18.79], [-1.6, 6.79, 20.39], [-3.2, 5.66, 20.39], [-3.2, 4.53, 21.99], [-4.8, 3.4, 21.99], [-1.6, 6.8, 23.59], [-3.2, 5.66, 23.59], [-3.2, 4.52, 25.18], [-4.81, 3.4, 25.2], [-1.59, 6.8, 26.79], [-3.21, 5.71, 26.78], [-3.22, 4.28, 28.0], [-1.58, 7.86, 28.51], [-4.8, 6.56, 7.91], [0.0, 1.09, 7.44], [0.0, 0.0, 9.16], [1.6, 3.43, 9.18], [-4.8, 6.79, 10.8], [0.0, 1.13, 10.78], [0.0, 0.0, 12.39], [1.6, 3.4, 12.39], [1.6, 2.26, 13.99], [0.0, 1.13, 13.99], [0.0, 0.0, 15.59], [1.6, 3.4, 15.59], [1.6, 2.26, 17.19], [0.0, 1.13, 17.19], [0.0, 0.0, 18.79], [1.6, 3.4, 18.79], [1.6, 2.26, 20.39], [0.0, 1.13, 20.39], [0.0, 0.0, 21.99], [1.6, 3.4, 21.99], [1.6, 2.26, 23.59], [0.0, 1.13, 23.61], [3.2, 4.53, 25.24], [1.6, 3.39, 25.19], [1.57, 2.26, 26.78], [0.01, 1.11, 26.89], [-3.2, 9.01, 28.49], [1.61, 3.35, 28.43], [-1.6, 2.03, 7.91], [0.0, 5.61, 7.44], [0.0, 4.53, 9.16], [-1.6, 3.43, 9.18], [-1.6, 2.26, 10.8], [0.0, 5.66, 10.78], [0.0, 4.53, 12.39], [-1.6, 3.4, 12.39], [-1.6, 2.26, 13.99], [0.0, 5.66, 13.99], [0.0, 4.53, 15.59], [-1.6, 3.4, 15.59], [-1.6, 2.26, 17.19], [0.0, 5.66, 17.19], [0.0, 4.53, 18.79], [-1.6, 3.4, 18.79], [-1.6, 2.26, 20.39], [0.0, 5.66, 20.39], [0.0, 4.53, 21.99], [-1.6, 3.4, 21.99], [-1.6, 2.26, 23.59], [-0.0, 5.67, 23.59], [0.0, 4.52, 25.17], [-1.59, 3.39, 25.2], [-1.58, 2.23, 26.79], [0.0, 5.69, 26.78], [0.01, 4.27, 28.01], [-1.62, 3.37, 28.48], [-3.57, 6.35, 46.38], [-0.05, 3.86, 46.39], [-0.21, 0.58, 46.25], [-1.85, 1.74, 43.75], [-4.97, 3.94, 43.75], [-1.81, 5.11, 43.87], [-3.43, 6.25, 41.16], [-0.19, 3.96, 41.17], [-0.21, 0.58, 41.17], [-1.83, 1.73, 38.52], [-4.99, 3.96, 38.52], [-1.81, 5.1, 38.52], [-3.43, 6.25, 35.88], [-0.19, 3.96, 35.88], [-0.21, 0.58, 35.88], [-1.87, 1.76, 33.22], [-4.95, 3.9, 33.2], [-1.79, 5.09, 33.33], [-3.25, 6.01, 30.53], [0.12, 3.78, 31.08], [-0.07, 0.59, 30.57]], "largest_force_eV_per_A": 0.045}, "run_times": ["structure search with the learned potential PET-MAD and D3 (105 atoms): 208 s on 16 vCPUs (AMD EPYC).", "r²SCAN+rVV10 potentials and edges of a bulk crystal in our DFT code, 2 runs (2 to 3 atoms): 5 to 6 s each on 16 vCPUs (AMD EPYC, Intel Xeon).", "HSE06 band edges of a bulk crystal in our DFT code, 2 runs (2 to 3 atoms): 7 to 11 s each on 16 vCPUs (AMD EPYC, Intel Xeon).", "r²SCAN+rVV10 relaxation of a slab in our DFT code, 3 runs (21 to 105 atoms): 11 to 115 s each on 16 vCPUs (AMD EPYC).", "r²SCAN+rVV10 single point of a slab in our DFT code, 3 runs (21 to 105 atoms): 12 to 64 s each on 16 vCPUs (AMD EPYC)."]}